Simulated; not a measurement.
{"material": "amorphous Si₆₄Al₃₆ oxynitride with 35% N", "family": "silicate, aluminate and oxynitride glasses", "design": {"Al": 36, "Mg": 0, "Sr": 0, "La": 0, "Y": 0, "Sc": 0, "Ta": 0, "Ti": 0, "nitrogen": 35}, "nominal_atomic_percent": {"Si": 25.11, "Al": 14.12, "O": 39.5, "N": 21.27}, "method": "One small cell of this glass, which a learned potential quenched from the melt. r²SCAN in the DFT code relaxed the atoms without spin, in a cell whose volume the potential had set, and HSE06 was run on the result. A gap lies between a cell's highest filled and lowest empty levels at Γ, so tail and defect states count. The formation energy is from the elements' crystals and O₂ and N₂ molecules, with no correction. The quench is many orders of magnitude faster than any real melt's, and the glass has no hydrogen or pores, so a deposited film may be denser or lighter. This composition may crystallise, unmix or lose nitrogen when it is really melted.", "check_against_measurements": "None of these values has been checked against measurements.", "atoms_in_the_cell": {"Al": 11, "N": 17, "O": 31, "Si": 20}, "shows_crystalline_order": false, "formation_energy_ev_per_atom": -2.269, "r2scan_gap_ev": 4.231, "hse06_gap_ev": 5.182, "relaxation": {"converged": true, "steps": 7, "energy_change_ev": -0.102, "largest_force_left_ev_per_angstrom": 0.016}, "structure_from_the_learned_potential": {"cubic_cell_side_angstrom": 9.892, "positions_angstrom": {"Al": [[0.327, 3.273, 2.304], [1.947, 7.566, 0.653], [4.584, 5.493, 0.626], [4.518, 0.557, 3.22], [8.725, 1.687, 9.079], [9.296, 4.164, 7.602], [8.927, 2.712, 5.171], [6.523, 1.783, 7.011], [3.57, 7.097, 5.517], [2.077, 5.726, 8.671], [7.529, 1.141, 3.772]], "N": [[8.475, 5.175, 8.959], [9.485, 7.132, 3.911], [7.114, 3.476, 1.077], [9.263, 4.826, 2.31], [3.387, 5.84, 7.045], [2.801, 1.789, 9.426], [5.536, 4.904, 8.992], [3.512, 0.976, 4.797], [7.514, 2.823, 8.231], [2.173, 8.262, 4.941], [4.346, 3.554, 4.254], [0.368, 2.461, 8.152], [4.689, 6.373, 4.296], [2.043, 0.245, 7.22], [3.984, 3.896, 1.364], [6.157, 1.259, 2.686], [6.563, 9.791, 7.407]], "O": [[9.164, 0.296, 7.752], [5.346, 1.698, 0.146], [7.393, 1.827, 5.414], [5.618, 7.225, 7.654], [5.804, 4.917, 6.195], [1.817, 4.283, 9.589], [1.808, 3.398, 3.131], [4.519, 8.738, 2.965], [6.9, 7.696, 3.683], [1.866, 5.732, 4.811], [6.796, 4.617, 3.691], [8.662, 2.655, 3.309], [8.798, 7.164, 1.104], [9.013, 4.2, 5.906], [5.443, 6.546, 1.711], [1.981, 9.185, 0.09], [4.211, 9.351, 8.698], [3.204, 6.5, 0.013], [2.502, 3.317, 6.103], [4.185, 8.683, 6.251], [0.977, 5.166, 7.302], [7.871, 0.918, 0.482], [8.329, 8.254, 5.987], [4.89, 2.288, 6.726], [0.275, 1.547, 5.546], [0.774, 6.832, 9.352], [3.536, 1.676, 2.185], [1.375, 6.975, 2.319], [8.331, 7.913, 8.569], [0.37, 2.367, 0.813], [8.574, 9.695, 3.798]], "Si": [[5.392, 7.374, 3.093], [3.383, 3.322, 2.843], [7.087, 4.155, 9.276], [2.835, 9.627, 5.721], [5.432, 4.876, 4.584], [9.547, 6.458, 2.349], [8.269, 8.231, 4.353], [5.218, 8.799, 7.569], [2.153, 4.886, 6.207], [0.591, 1.144, 7.051], [6.649, 1.751, 1.142], [3.965, 2.333, 0.652], [2.752, 0.156, 8.85], [3.839, 2.486, 5.539], [8.044, 8.971, 7.402], [1.404, 2.762, 9.473], [8.991, 6.718, 9.414], [5.138, 5.651, 7.514], [7.769, 4.068, 2.528], [1.271, 7.147, 4.123]]}}, "structure_relaxed_by_dft": {"cubic_cell_side_angstrom": 9.892, "positions_angstrom": {"Al": [[0.313, 3.282, 2.27], [1.965, 7.563, 0.665], [4.618, 5.498, 0.629], [4.5, 0.55, 3.202], [8.763, 1.727, 9.15], [9.249, 4.157, 7.595], [8.924, 2.702, 5.168], [6.533, 1.788, 7.032], [3.589, 7.098, 5.53], [2.084, 5.722, 8.683], [7.523, 1.119, 3.766]], "N": [[8.482, 5.181, 8.977], [9.481, 7.15, 3.894], [7.111, 3.463, 1.07], [9.238, 4.837, 2.286], [3.394, 5.841, 7.041], [2.791, 1.795, 9.435], [5.551, 4.907, 8.988], [3.502, 0.971, 4.791], [7.558, 2.846, 8.22], [2.179, 8.241, 4.951], [4.339, 3.54, 4.254], [0.38, 2.478, 8.129], [4.692, 6.37, 4.285], [2.031, 0.235, 7.224], [4.004, 3.903, 1.366], [6.142, 1.246, 2.692], [6.561, 9.789, 7.418]], "O": [[9.154, 0.327, 7.77], [5.338, 1.683, 0.146], [7.391, 1.816, 5.411], [5.613, 7.219, 7.63], [5.811, 4.898, 6.195], [1.827, 4.29, 9.626], [1.802, 3.404, 3.091], [4.501, 8.726, 2.947], [6.88, 7.751, 3.71], [1.848, 5.718, 4.82], [6.779, 4.603, 3.686], [8.656, 2.652, 3.295], [8.809, 7.2, 1.106], [9.02, 4.189, 5.892], [5.504, 6.543, 1.712], [1.989, 9.189, 0.108], [4.203, 9.346, 8.701], [3.22, 6.502, 0.022], [2.51, 3.312, 6.119], [4.184, 8.703, 6.25], [0.985, 5.144, 7.326], [7.858, 0.913, 0.491], [8.355, 8.294, 5.99], [4.888, 2.27, 6.734], [0.26, 1.517, 5.541], [0.788, 6.837, 9.363], [3.519, 1.678, 2.174], [1.378, 6.916, 2.321], [8.343, 7.907, 8.557], [0.296, 2.402, 0.743], [8.594, 9.699, 3.787]], "Si": [[5.398, 7.38, 3.088], [3.388, 3.306, 2.832], [7.097, 4.151, 9.282], [2.828, 9.626, 5.725], [5.424, 4.865, 4.586], [9.539, 6.465, 2.336], [8.27, 8.247, 4.363], [5.22, 8.795, 7.575], [2.142, 4.878, 6.216], [0.583, 1.154, 7.051], [6.634, 1.733, 1.148], [3.966, 2.345, 0.647], [2.752, 0.156, 8.858], [3.841, 2.477, 5.541], [8.054, 8.991, 7.41], [1.404, 2.783, 9.446], [9.001, 6.723, 9.422], [5.137, 5.634, 7.507], [7.751, 4.058, 2.526], [1.265, 7.133, 4.136]]}}, "run_times": ["a learned potential's quench at 7 K/ps in LAMMPS, 4 melts to a run, 4 runs (400 to 403 atoms): 3,383 to 5,496 s each on 4 vCPUs (AMD EPYC).", "a learned potential's quench of 6 small cells in LAMMPS (79 atoms): 318 s on 4 vCPUs (AMD EPYC).", "r²SCAN relaxation, 6 runs (79 atoms): 12 to 30 s each on 16 vCPUs (AMD EPYC, Intel Xeon).", "r²SCAN single point, 6 runs (79 atoms): 5 to 12 s each on 16 vCPUs (AMD EPYC, Intel Xeon).", "HSE06 single point, 6 runs (79 atoms): 12 to 18 s each on 16 vCPUs (AMD EPYC, Intel Xeon)."]}